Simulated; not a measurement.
{"formula": "La2Pt3AlSn4", "space_group": "P-4m2", "property": "plasma frequency and Fermi velocity", "method": {"name": "r²SCAN", "program": "The DFT code and BoltzTraP2 26.3.1", "known_error": "In our tests on 28 metals, its plasma frequencies missed the measured ones by 13% in the median and were mostly too high, most of all in the magnets Fe and FeSn, at 1.7 and 2.6 times the measured."}, "notes": ["BoltzTraP2 interpolated the bands from 594 irreducible k-points. The sums over the Fermi surface are at 300 K, without spin–orbit coupling. The plasma frequency is Drude's, unscreened. All electrons are taken to have one mean free path λ, which isn't calculated. Correlations that make electrons heavier are left out."], "values": {"plasma_frequency_eV": 4.25, "rms_fermi_velocity_1e5_m_per_s": 6.75, "resistivity_times_mean_free_path_1e-16_ohm_m2": 19.4, "lowest_plasma_frequency_eV": 2.91, "highest_plasma_frequency_eV": 4.78, "resistivity_times_mean_free_path_along_best_axis_1e-16_ohm_m2": 16.0, "resistivity_times_mean_free_path_along_worst_axis_1e-16_ohm_m2": 33.9}, "structure": {"cell": {"a": 4.489, "c": 11.334}, "sites": [["La", "2g", 0, 0.5, 0.2499], ["Pt", "1a", 0, 0, 0], ["Pt", "2g", 0, 0.5, 0.631], ["Al", "1b", 0.5, 0.5, 0], ["Sn", "1c", 0.5, 0.5, 0.5], ["Sn", "1d", 0, 0, 0.5], ["Sn", "2g", 0, 0.5, 0.8619]], "relaxed_in": "r²SCAN", "starting_structure": "a guess, made by putting other elements into a known structure and scaling its cell"}, "ground_state": {"method": "r²SCAN", "program": "dft", "energy_above_hull_meV_per_atom": 103, "magnetic_order": "none"}, "notes_on_the_results": {"notes": ["The plasma frequency is 4.78 eV in the ab plane and 2.91 along c, with a root mean square of 4.25. On their own k-mesh, these sums have 0.35 states per eV and atom at the Fermi level.", "The resistivity times λ is 16.0 × 10⁻¹⁶ Ω m² in the ab plane and 33.9 along c, with a harmonic mean of 19.4."]}, "run_times": {"this_property": ["r²SCAN single point with band energies (10 atoms, 196 k-points, bands at 45 k-points): 55 s on 4 vCPUs (Intel Xeon).", "r²SCAN single point with band energies, 6 runs (10 atoms, 196 k-points): from 15 s (bands at 105 k-points) to 61 s (bands at 243 k-points) on 16 vCPUs (Intel Xeon), summing to 4.7 min.", "BoltzTraP2, band interpolation and Boltzmann transport, 4 runs (10 atoms, 5 bands): from 3 s (45 irreducible k-points) to 5 s (594 irreducible k-points) on 4 vCPUs (AMD EPYC), summing to 18 s.", "Together these used 80 vCPU-minutes."]}}